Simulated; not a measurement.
{"formula": "Mn5Te8", "space_group": "C2/m", "property": "orbital make-up of the electronic states", "method": {"name": "r²SCAN+rVV10, with Löwdin's projections of the states", "program": "our DFT code", "known_error": "In our tests on 61 crystals, our DFT code and VASP agreed within 0.05 eV on a centre and 1 point on a share nine times in ten, but another choice of orbitals often changes a share by 10 to 60% of itself, and typically moves a centre by 0.1 eV, or by 0.3 for an early metal's d and 0.7 for a metal's p."}, "notes": ["Our DFT code projects the states on free atoms' orbitals, made orthogonal by Löwdin's method, and our own script averages over energy, so counts and shares are approximate.", "A shell's centre is the mean energy of the middle 80% of its filled states, over all its element's atoms, and its marks are the means around their 10% and 90% points. Its count includes its share of the bonds, so a formally empty shell has one too.", "Energies are from the Fermi level, and states are counted down to −12 eV, or −17 for Te 5s and Te 5p. A shell may have gaps between its marks, so its centre is a mean and needn't be a level. Weight in a distant band can pull a mark far out, and the centre too.", "Densities of states are of both spins, and are converged to about 5%, except beside narrow peaks and in dips. Those at the Fermi level are averaged over about 0.1 eV, so beside a steep edge they take in its tail.", "The rest of the states lies in shells that aren't named, such as most elements' outer s, or in no orbital, as between the atoms. Most metals' empty p shells aren't projected on, so their neighbours' counts and shares take in part of that weight.", "These states are calculated without spin–orbit coupling, which would split Te 5p.", "The remaining notes are on the crystal's structure and ground state.", "r²SCAN+rVV10 can give a metal moments that are too large, or that the real one lacks, and can choose the wrong order.", "r²SCAN's large moments on Mn made several metals' volumes over 5% too large in our tests."], "structure": {"cell": {"a": 12.175, "b": 8.019, "c": 9.164, "beta": 131.03}, "sites": [["Mn", "2a", 0, 0, 0], ["Mn", "4h", 0, 0.266, 0.5], ["Mn", "4i", 0.2653, 0, 0.0113], ["Te", "4i", 0.0294, 0, 0.3312], ["Te", "4i", 0.4488, 0, 0.6659], ["Te", "8j", 0.2071, 0.2495, 0.1711]], "relaxed_in": "r²SCAN+rVV10", "starting_structure": "a guess, made by putting other elements into another crystal's structure, and relaxing or resizing it with learned potentials"}, "values": {"filled_shells": {"Mn 3d": {"electrons_per_atom": 5.4, "centre_eV": -3.65, "lower_mark_eV": -4.8, "upper_mark_eV": -1.9}, "Te 5s": {"electrons_per_atom": 1.9, "centre_eV": -11.45, "lower_mark_eV": -12.3, "upper_mark_eV": -8.3}, "Te 5p": {"electrons_per_atom": 4.5, "centre_eV": -3.04, "lower_mark_eV": -5.2, "upper_mark_eV": -0.9}}, "states_at_the_fermi_level_per_eV_per_atom": 0.37, "mean_states_per_eV_per_atom_in_ranges_from_the_fermi_level": {"−1.5 to 0 eV": 0.45, "−0.3 to 0 eV": 0.38, "0 to 0.3 eV": 0.36, "0 to 1.5 eV": 0.67}, "shares_at_the_fermi_level_percent": {"Te 5p": 76, "Mn 3d": 17, "Te 5s": 1, "the rest": 5}, "states_at_the_fermi_level_per_eV_per_atom_of_its_element": {"Mn 3d": 0.17, "Te 5s": 0.009, "Te 5p": 0.46}}, "ground_state": {"method": "r²SCAN+rVV10", "program": "our DFT code", "energy_above_hull_meV_per_atom": 10, "magnetic_order": "ferromagnetic"}, "notes_on_the_results": {"notes": ["Within 1.5 eV of the Fermi level the density of states, per eV and atom and averaged over about 0.1 eV, is highest (1.13) at +1.10 eV. Within 1.5 eV of the Fermi level it is lowest (0.36) at +0.05 eV."]}, "run_times": {"this_property": ["Our DFT code, r²SCAN+rVV10 single point with density of states (13 atoms, 6×6×6 k-mesh, 11×11×11 k-mesh for the density of states, spin-polarised): 2.9 min on 16 vCPUs (AMD EPYC)."]}}